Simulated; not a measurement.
{"formula": "BaSi2P2", "space_group": "P4_2mc", "property": "Seebeck coefficient against doping and temperature", "of": {"carriers": "holes"}, "method": {"name": "Boltzmann equation at a constant relaxation time, on HSE06's bands with spin–orbit coupling, as our own script fitted them to its levels and r²SCAN's", "program": "The DFT code and BoltzTraP2 26.3.1", "known_error": "In our tests on 16 doped crystals with gaps under 1 eV in r²SCAN, it missed 66 measured coefficients by 20 μV/K in the median, and nine in ten by under 70. Our checks add no k-points between the lines that a note describes, so a value can occasionally be off by several times what they show, above all where many bands cross near an edge, as in a supercell."}, "notes": ["Each mass is that of one parabolic band with as many holes and the same conductivity or Seebeck coefficient.", "The values without an axis are for grains of all orientations side by side.", "While one sign of carrier conducts, the coefficient depends on how the relaxation time changes with energy, and not on its length. The second set of values has scattering in proportion to the density of states, which in doped crystals missed measurements by more, nearly always falling short, and sometimes had the wrong sign.", "Doping only moves the Fermi level in the static crystal's bands, which is crude at 10²¹ per cm³. Phonon drag and polarons are left out, and whether the crystal can be so doped or so heated isn't calculated."], "caution": "Some of these results are doubtful; see the notes after them.", "values": {"net_doping_per_cm3": [1e+18, 1e+19, 1e+20, 1e+21], "seebeck_coefficient_microvolt_per_K": {"300 K": [342, 160, 47, null], "600 K": [437, 245, 93, null], "900 K": [498, 304, 138, 72]}, "seebeck_coefficient_with_scattering_by_density_of_states_microvolt_per_K": {"300 K": [292, 116, 17, null], "600 K": [379, 188, 41, null], "900 K": [432, 238, 70, -53]}, "seebeck_coefficient_by_axis_microvolt_per_K": {"a": {"300 K": [342, 160, 47, null], "600 K": [437, 245, 94, null], "900 K": [500, 306, 142, 84]}, "c": {"300 K": [342, 160, 47, null], "600 K": [436, 244, 91, null], "900 K": [495, 300, 131, 41]}}, "conductivity_over_relaxation_time_1e18_per_ohm_m_s": {"300 K": [0.086, 0.83, 6.7, null], "600 K": [0.078, 0.76, 6.3, null], "900 K": [0.068, 0.66, 5.6, 23]}, "conductivity_over_relaxation_time_by_axis_1e18_per_ohm_m_s": {"a": {"300 K": [0.083, 0.81, 6.5, null], "600 K": [0.075, 0.74, 6.2, null], "900 K": [0.066, 0.65, 5.5, 24]}, "c": {"300 K": [0.091, 0.88, 7.1, null], "600 K": [0.082, 0.8, 6.7, null], "900 K": [0.071, 0.7, 5.8, 19]}}, "undoped_seebeck_coefficient_microvolt_per_K": {"900 K": 90}, "undoped_seebeck_coefficient_with_scattering_by_density_of_states_microvolt_per_K": {"900 K": 684}, "undoped_seebeck_coefficient_by_axis_microvolt_per_K": {"a": {"900 K": -39}, "c": {"900 K": 445}}, "undoped_conductivity_over_relaxation_time_1e18_per_ohm_m_s": {"900 K": 0.0019}, "undoped_conductivity_over_relaxation_time_by_axis_1e18_per_ohm_m_s": {"a": {"900 K": 0.0021}, "c": {"900 K": 0.0015}}, "undoped_carriers_of_each_sign_per_cm3": {"900 K": 1.7e+16}, "fermi_level_below_the_valence_band_top_eV": {"300 K": [-0.04, 0.04, 0.22, null], "600 K": [-0.13, 0.0, 0.2, null], "900 K": [-0.26, -0.07, 0.17, 0.49]}, "conductivity_mass_in_electron_masses": {"300 K": [0.33, 0.34, 0.42, null], "600 K": [0.36, 0.37, 0.44, null], "900 K": [0.42, 0.42, 0.51, 1.2]}, "seebeck_mass_in_electron_masses": {"300 K": [0.31, 0.31, 0.34, null], "600 K": [0.32, 0.32, 0.35, null], "900 K": [0.35, 0.35, 0.39, 0.82]}, "highest_power_factor_over_relaxation_time_1e10_W_per_m_K2_s": {"300 K": 2.2, "600 K": 5.8, "900 K": 12}, "doping_at_that_power_factor_per_cm3": {"300 K": 1e+19, "600 K": 4e+19, "900 K": 1e+21}, "seebeck_coefficient_at_that_power_factor_microvolt_per_K": {"300 K": 137, "600 K": 139, "900 K": 72}, "with_a_coefficient_of_at_least_100_microvolt_per_K": {"highest_power_factor_over_relaxation_time_1e10_W_per_m_K2_s": {"900 K": 11}, "doping_at_that_power_factor_per_cm3": {"900 K": 1e+20}, "seebeck_coefficient_at_that_power_factor_microvolt_per_K": {"900 K": 130}}, "gap_of_these_bands_eV": 1.33}, "structure": {"cell": {"a": 7.509, "c": 8.347}, "sites": [["Ba", "2a", 0, 0, 0], ["Ba", "2c", 0, 0.5, 0.0302], ["Si", "4e", 0.1671, 0.5, 0.6136], ["Si", "4e", 0.3347, 0.5, 0.3704], ["P", "8f", 0.2382, 0.257, 0.7578]], "relaxed_in": "r²SCAN", "starting_structure": "a guess, made by putting other elements into another crystal's structure, and relaxing or resizing it with learned potentials"}, "ground_state": {"method": "r²SCAN", "program": "dft", "energy_above_hull_meV_per_atom": 0, "magnetic_order": "none"}, "notes_on_the_results": {"notes": ["The bands are r²SCAN's, corrected by a fit to HSE06's own levels at 36 k-points. Near the edges the fit misses a point that is left out of it by about 6 meV, on average.", "The bands have a gap of 1.33 eV, against a gap of 0.96 eV in r²SCAN with spin–orbit coupling.", "Within 0.3 eV of their top, the valence bands have maxima at Γ (one valley).", "The sums count the calculated bands' states within 1.2 eV of the band edges, with BoltzTraP2's limit on the Fermi function's argument (fd._FD_XMAX) set to 60. For the second set, our script finds the mean squared velocity at each energy in bins of 0.005 meV, on up to eight randomly shifted k-meshes.", "BoltzTraP2 interpolated the bands from 440 k-points that symmetry leaves distinct, and misses further points near the edges by about 2 meV. The crystal's lattice planes lie up to 8.3 Å apart, so each k-point near a band edge was put on a line of 20 across the zone, at right angles to those planes. As a check, the sums were repeated with lines of half as many, and with a Fourier series that is smoother from one line to the next, each time with other random shifts. That changes the given tables of Seebeck coefficients and conductivities by 2% or less, with a coefficient's size taken as at least 86 μV/K and at most 500.", "The undoped values hang on the gap, and the coefficient above all on the assumption that electrons and holes have the same relaxation time. At 900 K they hold only for a perfect crystal, since a real one's defects can outnumber so few carriers. At 300 and 600 K so few carriers cross the gap that they aren't given.", "A null Seebeck coefficient at one doping is where the Fermi level would lie over 0.5 eV beyond the gap, which wasn't calculated.", "The highest power factor is sought among the dopings of 10¹⁷ to 10²¹ per cm³ that give the coefficient the carriers' own sign, and leave the Fermi level within 0.5 eV of the gap. At 900 K it is still rising at one of those limits. At 900 K its coefficient is under 100 μV/K in size, so the carriers' own conduction of heat would leave a poor thermoelectric.", "The remaining notes are on the crystal's structure and ground state.", "At its size, the gap in r²SCAN is typically 20 to 40% too narrow, by our tests, and can be under half the real one."]}, "run_times": {"this_property": ["r²SCAN+SOC single point with band energies, 6 runs (20 atoms, 36 k-points): from 20 s (bands at 4 k-points) to 2.3 min (bands at 114 k-points) on 16 vCPUs (AMD EPYC), summing to 5.9 min.", "Gaussian-process model of a hybrid's correction to the bands, 3 runs: 2 to 3 s each on 4 vCPUs (AMD EPYC), summing to 7 s.", "HSE06+SOC single point with band energies, 2 runs (20 atoms, 8 k-points, light settings): 4.7 min (bands at 14 k-points) and 5.1 min (bands at 18 k-points) on 16 vCPUs (AMD EPYC).", "r²SCAN+SOC single point with band energies, 2 runs (20 atoms, 36 k-points, bands at 119 k-points): 4.3 to 12 min each on 16 vCPUs (Intel Xeon).", "BoltzTraP2, band interpolation and Boltzmann transport, 3 runs (20 atoms, 24 bands): from 13 s (370 irreducible k-points) to 14 s (440 irreducible k-points) on 4 vCPUs (AMD EPYC), summing to 41 s.", "BoltzTraP2, band interpolation and search for valleys (20 atoms, 24 bands, 208 irreducible k-points): 3 s on 4 vCPUs (AMD EPYC).", "Together these used 8.4 vCPU-hours."]}}